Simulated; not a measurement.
{"property": "binding of a point defect to a dislocation", "host": "W", "host_structure": "bcc", "dislocation": "⟨100⟩ edge dislocation", "burgers_vector": "⟨100⟩, 3.15 Å long", "line": "⟨011⟩", "glide_plane": "{011}", "defect": "Zr in place of W", "series": ["Substitutes for W, and its vacancy, at the ⟨100⟩ edge dislocation in W, by defect", "Zr in place of W at the dislocations of W, by dislocation", "Substitutional Zr at the ⟨100⟩ edge dislocation in bcc elements, by host"], "definition": "The defect's energy in the perfect crystal less that at its best place found at the core, each over the same cell without it, so that a positive value means attraction. The defect is defined by the atoms added and removed, and may take any shape.", "cell": "A periodic cell of 588 atoms, 8.9 Å long along the line, has two straight dislocations of opposite sign. Each lies 20 Å from the nearest other, and the cell was strained to cancel its mean normal stresses across the line, which leaves shear stresses of up to 0.7 GPa. One dislocation takes the defect.", "method": "Plane-wave PAW DFT in our DFT code, at 0 K, with no vibrations or spin–orbit coupling. Every run has a cutoff of 330 eV (the middle of its fade, and below the program's default for many elements), with our DFT code's larger frozen core for W, and Gaussian smearing of 0.25 eV. PBEsol relaxed the structures, at its own lattice. The values in r²SCAN and RPBE are single points on those, scaled to each one's own volume. Each supercell's energy follows our DFT code's search for lower electronic states, magnetic ones included. The reference is a perfect supercell of 252 atoms with the same length along the line. Forces are under 0.02 eV/Å, with the atoms over 11 Å across the line from the defect held, on a 1×1×2 k-mesh that is shifted by a quarter step. Half-shifted meshes of 2×2×7 and 3×3×7 in the two cells, run from the same moments with no new search, change PBEsol's binding by +0.02 eV, which is added to each method's value. They also decide between places within 0.08 eV.", "search": "At the core the learned potential PET-MAD made 47 relaxations, from unlike sites and from random leaps. DFT relaxed 4 structures: the lowest of those and some sites picked for their strain or bonding. The perfect crystal was searched likewise, with 1 in DFT.", "known_errors": "This kind of calculation narrowly missed its check against measurements. r²SCAN gave 9 of 13 bindings within a factor of 1.5 (median error 18%), while H in Al, N in Fe, O in Ta and Ag in Al were 36 to 70% too weak. Differences between like cases had 13 of 16 signs right, but a median error of 53%, where 50% was allowed. That covers only the hosts Al, Fe, Ni, Cu, Ag, Ta and W. In a test with embedded-atom potentials, this cell bound a vacancy 3% more strongly in W and 0% more strongly in Fe than a cell over twice as wide. In 5 DFT repeats, a line at least half as long again changed the binding by 0.015 eV (3%) on average. In 11 random cases, a search twice as wide and from another seed changed none by over 0.03 eV (3%). On nine bindings in Al, Cu, Mo and W, eight of them in smaller cells, r²SCAN in VASP differed by 0.012 eV (2%) on average, and by at most 0.035 eV (9%). On 27 in Al, Nb and Ta it differed by 0.029 eV (4%) on average, and most for Fe, whose moments differed too: by 0.12 eV (14%) in Ta, and by 0.23 eV in Nb, where our DFT code found no binding. In 58 tests of r²SCAN, PBEsol and RPBE on small cells, these settings gave forces within 0.5% of those at 600 eV with the default cores.", "binding_energy_eV": {"PBEsol": 1.46, "r²SCAN": 1.62, "RPBE": 1.42}, "agreement": "All find attraction. They span 0.20 eV, or 13% of their mean size.", "by_place": {"about": "PBEsol's binding at each unlike place that it relaxed, on the relaxations' mesh, plus the finer meshes' change of the best place's binding. So the other rows can be 0.1 eV off.", "columns": ["x from the core's middle (Å)", "y", "the clean site's volume (% over the crystal's)", "nearest atoms", "binding (eV)"], "rows": [[1.1, 1.0, 24.5, "7 W at 2.58–3.10 Å", 1.46], [16.0, -0.6, -0.1, "14 W at 2.76–3.18 Å", -0.05, "between the dislocations"], [0.7, -1.1, -5.7, "11 W at 2.66–3.32 Å", -0.72]]}, "structures_in_PBEsol": {"about": "Of the main states. Atoms are given in Å from the guest, with z along the line, and at the core y normal to {011}. The crystal's nearest neighbours are 2.73 Å apart. A Löwdin charge depends on its basis, and suits only a comparison of the two places.", "clean_core": {"atoms_unlike_the_crystal's_by_common_neighbour_analysis_in_4.46_ang_of_line": {"other": 10}}, "at_the_core": {"ang_from_the_core's_middle": 1.5, "side": "away from the extra half-plane (stretched)", "clean_site's_Voronoi_volume_percent_over_the_crystal's": 24.5, "nearest_atoms": "7 W at 2.58–3.10 Å", "ang_off_its_site": 0.42, "host_atoms_that_moved_over_0.3_bonds": 0, "Lowdin_charge_e": 0.1, "moment_added_to_the_cell_muB": 0.0, "atoms": ["Zr 0.00 0.00 0.00", "W -0.27 -2.57 0.00", "W 1.67 2.26 0.00", "W -2.05 2.24 0.00", "W 2.09 0.13 -2.26", "W 2.08 0.14 2.27", "W -0.24 2.13 -2.24", "W -0.24 2.13 2.24", "W 2.55 -2.13 0.00", "W 1.11 -2.25 -2.23", "W 1.11 -2.25 2.23", "W -2.53 0.20 2.26", "W -2.53 0.20 -2.26", "W -1.64 -2.25 -2.22", "W -1.64 -2.25 2.22", "W 3.67 0.21 0.00", "W -3.04 -2.08 0.00"]}, "in_the_perfect_crystal": {"nearest_atoms": "14 W at 2.77–3.17 Å", "ang_off_its_site": 0.0, "host_atoms_that_moved_over_0.3_bonds": 0, "Lowdin_charge_e": -0.08, "moment_added_to_the_cell_muB": 0.0, "atoms": ["Zr 0.00 0.00 0.00", "W -1.60 0.00 -2.26", "W 1.60 0.00 2.26", "W 1.60 0.00 -2.26", "W -1.60 0.00 2.26", "W 1.60 2.26 0.00", "W -1.60 -2.26 0.00", "W -1.60 2.26 0.00", "W 1.60 -2.26 0.00", "W 0.00 2.24 -2.24", "W 0.00 2.24 2.24", "W 0.00 -2.24 2.24", "W 0.00 -2.24 -2.24", "W 3.17 0.00 0.00", "W -3.17 0.00 0.00"]}}, "run_times": ["PBEsol relaxation of the host alone in the dipole's cell, with a search for lower electronic states, in our DFT code (588 atoms): 131 s on one H200.", "a search of a defect's sites and shapes, with the learned potential PET-MAD, 2 runs (252 to 588 atoms): 114 to 225 s each on 16 vCPUs (Intel Xeon).", "PBEsol relaxation of the defect in the dipole's cell, with a search for lower electronic states, in our DFT code, 4 runs (588 atoms): 118 to 142 s each on one H100.", "PBEsol single point of the host alone in the dipole's cell, on a finer mesh, in our DFT code (588 atoms): 66 s on one H200.", "PBEsol single point of the defect in the dipole's cell, on a finer mesh, in our DFT code (588 atoms): 69 s on one H100.", "r²SCAN single point of the defect in the dipole's cell, with a search for lower electronic states, in our DFT code (588 atoms): 192 s on one H100.", "r²SCAN single point of the host alone in the dipole's cell, with a search for lower electronic states, in our DFT code (588 atoms): 182 s on one H200.", "RPBE single point of the defect in the dipole's cell, with a search for lower electronic states, in our DFT code (588 atoms): 108 s on one H100.", "RPBE single point of the host alone in the dipole's cell, with a search for lower electronic states, in our DFT code (588 atoms): 100 s on one H200.", "PBEsol relaxation of the host alone in the perfect supercell, with a search for lower electronic states, in our DFT code (252 atoms): 553 s on 16 vCPUs (AMD EPYC).", "PBEsol relaxation of the defect in the perfect supercell, with a search for lower electronic states, in our DFT code (252 atoms): 27 s on one H100.", "PBEsol single point of the host alone in the perfect supercell, on a finer mesh, in our DFT code (252 atoms): 38 s on one H200.", "PBEsol single point of the defect in the perfect supercell, on a finer mesh, in our DFT code (252 atoms): 28 s on one H100.", "r²SCAN single point of the defect in the perfect supercell, with a search for lower electronic states, in our DFT code (252 atoms): 36 s on one H100.", "r²SCAN single point of the host alone in the perfect supercell, with a search for lower electronic states, in our DFT code (252 atoms): 1,137 s on 16 vCPUs (AMD EPYC).", "RPBE single point of the defect in the perfect supercell, with a search for lower electronic states, in our DFT code (252 atoms): 24 s on one H100.", "RPBE single point of the host alone in the perfect supercell, with a search for lower electronic states, in our DFT code (252 atoms): 642 s on 16 vCPUs (AMD EPYC)."]}